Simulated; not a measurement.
{"material": "Cmcm TaB(111) on Im-3 IrAs₃(110)", "family": "metals on semiconductors and insulators", "design": {"substrate": "IrAs3", "film": "TaB", "fit": 1}, "method": "One abrupt interface between two stoichiometric slabs in vacuum, at 0 K, with the film strained to the substrate. Indices are on the axes of each space group's standard setting. Each crystal was relaxed beforehand in r²SCAN+rVV10 in VASP. The learned potential PET-MAD ranked its faces and endings, and with D3 chose the arrangement, and but for magnetic metals and some other magnets set the film's thinning and inner displacements and each slab's far face, which DFT holds as they are. r²SCAN+rVV10 in our DFT code (PAW, 480 eV, dipole correction) relaxed up to 6 Å on each side of the interface, and the same atoms of each slab alone, for up to three pairs of endings. The values are those of the pair with the highest work of separation less the cost of its two cuts, which is the potential's less what the bare slabs gain in DFT. That pair's bare substrate is then looked up in a table, made once beforehand, of the slabs that this library's calculations relaxed for the same cut of that face. The lowest in the same cell and on the same k-mesh is taken, unless one on another mesh, or in a smaller cell that tiles this one, is clearly lower. Any with more paired anions is passed over. The table's slab is run as it stands, in this cell and on this k-mesh, and here it's 0.28 J/m² lower than the search's own. So the work of separation, the substrate's bare levels and the dipole are that slab's. The bare film is the search's own, and may not be its lowest. The field that carries the joined cell's band edges to the interface is still fitted with the search's own slab. Band edges are those of the unstrained bulk crystals in HSE06, plus any spin–orbit shift, lined up by the atoms' potentials in each slab's middle, and followed to the interface along any field there. The spin–orbit shifts of IrAs₃ are from r²SCAN in VASP.", "check_against_measurements": {"summary": "The barriers were compared with published measurements on 249 pairs, whatever face was measured and with a pair's two barriers related by its measured gap, and were 0.45 eV off for electrons and 0.53 for holes (root mean square), with the largest misses on wide gaps. Their differences between two substrates under one metal beat predicting none, though for electrons only narrowly without the gaps of over 5 eV, but those between two metals on one substrate didn't: they were 0.44 eV off against 0.38, though 70% of those measured at 0.2 eV or more had the right sign. The works were compared with those of 62 pairs, mostly from liquid drops on ceramics or glass and then raised by 28% (the median by which the solid metals' calculated surface energies exceed their liquids' measured surface tensions), and were 0.76 J/m² too high on average, most of all on nitrides, SiC and diamond, and their differences were worse than predicting none (1.04 against 0.54 J/m²). The dipole is unchecked. Where two metals' barriers were calculated to differ by 0.65 eV or more, the measured difference was typically a third of that, so a ranking of metals is the calculation's, and may not hold in real contacts. The 25 electron barriers that were calculated at 0.6 eV or less, with 1.5 eV or more for holes, were 0.5 eV too low on average. About a fifth of the library was added after this comparison: most of its magnets, ordered alloys and semimetals, every crystal of over 24 atoms, and those with Pr, Nd or a noble gas. Eleven electron barriers with those metals, seven of them Cr's, were then 0.77 eV off, or 0.43 without Cr on BN, which was 2.2 eV too low. Three more were stopped unfinished.", "properties": {"electron barrier": {"bar": "missed, with an error in a change of substrate of 0.63 eV, against a bar of 0.40 and 1.31 for predicting no change", "least_change_taken_as_resolved": "0.65 eV"}, "hole barrier": {"bar": "missed, with an error in a change of substrate of 0.80 eV, against a bar of 0.40 and 1.71 for predicting no change", "least_change_taken_as_resolved": "0.8 eV"}}, "failed": {"a barrier's change between two metals on one substrate": "an error of 0.44 eV, against a bar of 0.40 and 0.38 for predicting no change", "work of separation": "an error in a change of 1.04 J/m², against a bar of 0.45 and 0.54 for predicting no change"}}, "known_limit": "Against measurements of liquid metals on crystals with a gap, this method's works of separation did worse than predicting no change. They are those of ideal, clean faces, and can be many times the measured ones, above all on diamond, SiC and nitrides.", "warnings": ["Nothing tests how far the two crystals would react in time, or whether this interface could be grown. Other faces, endings or oxygen contents can give very different values."], "caution": "Some of these results are doubtful; see the notes after them.", "substrate": {"formula": "IrAs3", "space_group": "Im-3", "lattice_lengths_A": [8.492, 8.492, 8.492], "face": "(110)", "cells_in_the_ending": 1, "outer_planes_before_relaxing": "IrAs, As₂ at 0.9 Å, As at 1.8 Å, As₂ at 2.1 Å (the cut goes through a plane of Ir₂As₂, and leaves it partly filled, with IrAs)", "on_the_relaxed_bare_face": "each element's outermost atom lies at a depth of 0.0 Å for As and 1.1 Å for Ir", "hse06_gap_eV": 0.73, "r2scan_rvv10_gap_without_spin_orbit_coupling_eV": 0.4, "spin_orbit_coupling_included": true, "bare_ionisation_energy_eV": 4.71, "bare_electron_affinity_eV": 3.98}, "film": {"formula": "TaB", "space_group": "Cmcm", "lattice_lengths_A": [3.273, 8.664, 3.15], "face": "(111)", "cells_in_the_ending": 1, "outer_planes_before_relaxing": "TaB, TaB at 0.7 Å, TaB at 2.3 Å, TaB at 2.9 Å", "on_the_relaxed_bare_face": "each element's outermost atom lies at a depth of 0.0 Å for B and 0.2 Å for Ta", "note": "The lattice lengths are the unstrained crystal's, and the bare levels the strained film's.", "bare_work_function_eV": 4.36}, "fit": "5 cells of TaB(111) on 2 of IrAs₃(110), with [3-1-2] along [1-1-1], in 102.0 Å² and 248 atoms; the film is strained by +3.8% and −3.3% in the plane and −0.1% along its normal", "values": {"electron_barrier_eV": 1.07, "hole_barrier_eV": -0.34, "work_of_separation_J_per_m2": 2.86, "shortest_distance_across_A": 2.1, "interface_dipole_eV": -0.68}, "standard_errors": {"electron_barrier_eV": 0.34, "hole_barrier_eV": 0.34, "interface_dipole_eV": 0.34}, "definitions": {"electron_barrier_eV": "The substrate's conduction edge less the Fermi level.", "hole_barrier_eV": "The Fermi level less the substrate's valence edge.", "work_of_separation_J_per_m2": "The energy to part the interface into two relaxed slabs, with the film still strained.", "shortest_distance_across_A": "The shortest distance between an atom of the substrate and one of the film.", "interface_dipole_eV": "How far joining raises the film's levels against the substrate's, from where a common vacuum level puts them.", "standard_errors": "Rough allowances for tied endings, a field in a slab, charge in r²SCAN's bands or a semimetal's gap on the k-mesh. They aren't statistical, and leave out the method's own error."}, "search": ["the learned potential PET-MAD, with D3's dispersion, relaxed 32 placings of 2 pairs of endings, and has a work of separation of 3.51 J/m² for this one, against its own bare slabs", "IrAs₃ ends, before relaxing and in one cell of its face, in IrAs, As₂ at 0.9 Å, As at 1.8 Å, As₂ at 2.1 Å (the cut goes through a plane of Ir₂As₂, and leaves it partly filled, with IrAs)", "TaB ends, before relaxing and in one cell of its face, in TaB, TaB at 0.7 Å, TaB at 2.3 Å, TaB at 2.9 Å"], "other_endings": ["with IrAs₃ ending in Ir, As₂ at 0.9 Å, As at 1.2 Å, As₂ at 2.1 Å (the cut goes through a plane of Ir₂, and leaves it partly filled, with Ir), the search's own cells rank 0.20 J/m² behind in the same DFT, and that pair was taken no further"], "bonding": "shortest distance across 2.10 Å (B–As, the film's atom first); contacts within 1.17 times their covalent radii and 0.7 Å of both atoms' shortest: B–As 2.0 per nm² at 2.10–2.11 Å, B–Ir 2.9 per nm² at 2.12–2.28 Å, Ta–As 16.7 per nm² at 2.51–3.36 Å, Ta–Ir 2.0 per nm² at 2.82–2.92 Å", "structure": {"cell_A": [[7.355, 0.0, 0.0], [2.452, 13.868, 0.0], [0.0, 0.0, 50.4]], "symbols": "Ir As As As As As As Ir Ir As As As As As As Ir Ir As As As As As As Ir Ir As As As As As As Ir Ir As As As As As As Ir Ir As As As As As As Ir Ir As As As As As As Ir Ir As As As As As As Ir Ir As As As As As As Ir Ir As As As As As As Ir Ir As As As As As As Ir Ir As As As As As As Ir Ir As As As As As As Ir Ir As As As As As As Ir Ir As As As As As As Ir Ir As As As As As As Ir B Ta Ta B B Ta Ta B B Ta Ta B B Ta Ta B B Ta Ta B B Ta Ta B B Ta Ta B B Ta Ta B B Ta Ta B B Ta Ta B B Ta Ta B B Ta Ta B B Ta Ta B B Ta Ta B B Ta Ta B B Ta Ta B B Ta Ta B B Ta Ta B B Ta Ta B B Ta Ta B B Ta Ta B B Ta Ta B B Ta Ta B B Ta Ta B B Ta Ta B B Ta Ta B B Ta Ta B B Ta Ta B B Ta Ta B B Ta Ta B", "substrate_atoms": 128, "positions_from_the_learned_potential_A": [[3.68, 5.11, 7.12], [1.72, 3.84, 7.18], [4.76, 3.24, 7.94], [3.16, 1.51, 7.9], [7.71, 4.96, 8.78], [7.45, 1.53, 8.88], [3.43, 6.47, 9.01], [6.18, 3.45, 9.89], [3.65, 0.03, 9.87], [4.88, 5.38, 10.73], [1.41, 0.55, 10.71], [4.88, 1.76, 11.09], [7.4, 3.67, 11.97], [1.46, 5.69, 11.96], [3.44, 2.76, 12.82], [1.23, 1.73, 12.86], [3.68, 5.2, 12.86], [6.36, 0.7, 12.9], [7.32, 6.74, 13.77], [5.9, 4.72, 13.77], [4.94, 1.71, 14.64], [2.49, 5.03, 14.99], [0.99, 2.91, 14.99], [3.68, 0.0, 15.86], [6.13, 3.47, 15.86], [2.42, 1.91, 16.73], [3.91, 4.02, 16.73], [7.32, 5.22, 17.08], [4.94, 0.2, 17.95], [6.36, 2.21, 17.95], [5.9, 6.23, 18.82], [3.68, 5.2, 18.86], [1.23, 1.73, 18.86], [1.46, 4.17, 18.91], [4.87, 3.27, 19.78], [3.44, 1.25, 19.78], [7.39, 5.18, 20.65], [7.39, 1.56, 20.99], [3.44, 6.38, 20.99], [6.13, 3.47, 21.87], [3.68, 0.0, 21.87], [4.87, 5.38, 22.74], [1.46, 0.55, 22.74], [4.87, 1.76, 23.08], [7.39, 3.67, 23.95], [1.46, 5.68, 23.95], [3.44, 2.76, 24.83], [1.23, 1.73, 24.87], [3.68, 5.2, 24.87], [6.36, 0.7, 24.91], [7.32, 6.71, 25.76], [5.9, 4.71, 25.75], [4.94, 1.72, 26.65], [2.51, 5.04, 26.98], [1.02, 2.97, 27.04], [6.29, 13.79, 27.89], [6.1, 3.45, 27.79], [3.03, 1.62, 29.62], [4.11, 4.52, 28.75], [7.89, 5.22, 29.76], [7.81, 13.21, 29.86], [5.66, 2.46, 29.97], [4.95, 6.7, 29.51], [0.79, 2.7, 29.48], [8.58, 12.04, 7.12], [6.63, 10.77, 7.18], [2.31, 10.17, 7.94], [8.06, 8.45, 7.9], [5.26, 11.89, 8.78], [4.99, 8.47, 8.88], [8.33, 13.41, 9.01], [3.73, 10.38, 9.89], [8.55, 6.96, 9.87], [2.43, 12.31, 10.73], [6.31, 7.49, 10.71], [2.43, 8.7, 11.09], [4.95, 10.6, 11.97], [6.36, 12.62, 11.96], [8.35, 9.7, 12.82], [6.13, 8.67, 12.86], [8.58, 12.13, 12.86], [3.91, 7.64, 12.9], [4.87, 13.67, 13.77], [3.44, 11.66, 13.77], [2.49, 8.64, 14.64], [7.39, 11.96, 14.99], [5.9, 9.85, 14.99], [8.58, 6.93, 15.86], [3.68, 10.4, 15.86], [7.32, 8.84, 16.73], [8.81, 10.95, 16.73], [4.87, 12.16, 17.08], [2.49, 7.13, 17.95], [3.91, 9.15, 17.95], [3.44, 13.17, 18.82], [8.58, 12.13, 18.86], [6.13, 8.67, 18.86], [6.36, 11.1, 18.91], [2.42, 10.2, 19.78], [8.35, 8.19, 19.78], [4.94, 12.11, 20.65], [4.94, 8.49, 20.99], [8.35, 13.32, 20.99], [3.68, 10.4, 21.87], [8.58, 6.93, 21.87], [2.42, 12.31, 22.74], [6.36, 7.49, 22.74], [2.42, 8.69, 23.08], [4.94, 10.6, 23.95], [6.36, 12.61, 23.95], [8.35, 9.7, 24.83], [6.13, 8.67, 24.87], [8.58, 12.13, 24.87], [3.91, 7.64, 24.91], [4.92, 13.7, 25.84], [3.45, 11.69, 25.78], [2.43, 8.66, 26.67], [7.37, 11.85, 26.95], [5.82, 9.8, 26.97], [1.22, 6.89, 27.84], [3.64, 10.5, 27.87], [6.82, 8.33, 28.62], [8.75, 11.01, 28.82], [4.84, 12.26, 29.1], [2.55, 7.31, 29.83], [4.13, 9.72, 30.13], [0.92, 0.21, 29.77], [7.36, 9.83, 30.43], [0.51, 2.09, 43.28], [4.71, 12.3, 43.12], [2.76, 1.2, 42.69], [0.53, 0.4, 42.72], [2.7, 3.03, 41.18], [0.48, 2.22, 40.96], [3.93, 13.29, 40.55], [2.7, 1.39, 40.36], [1.43, 1.24, 38.99], [2.65, 3.21, 38.79], [3.64, 0.41, 38.36], [3.88, 13.47, 38.16], [3.59, 2.23, 36.8], [1.38, 1.42, 36.61], [4.82, 12.5, 36.16], [3.59, 0.6, 35.96], [2.32, 0.45, 34.58], [3.53, 2.42, 34.38], [0.62, 2.38, 33.96], [4.78, 12.68, 33.74], [4.5, 1.42, 32.46], [2.25, 0.66, 32.15], [6.67, 0.67, 31.72], [0.58, 2.66, 31.69], [3.94, 4.86, 43.28], [5.69, 1.21, 43.12], [6.2, 3.97, 42.69], [3.97, 3.17, 42.72], [6.13, 5.8, 41.18], [3.91, 5.0, 40.96], [4.91, 2.2, 40.55], [6.13, 4.16, 40.36], [4.86, 4.01, 38.99], [6.08, 5.98, 38.79], [7.07, 3.18, 38.36], [4.86, 2.38, 38.16], [7.03, 5.0, 36.8], [4.81, 4.2, 36.61], [5.81, 1.4, 36.16], [7.03, 3.36, 35.97], [5.75, 3.22, 34.63], [6.98, 5.19, 34.42], [4.05, 5.15, 34.02], [5.75, 1.59, 33.79], [7.92, 4.23, 32.46], [5.63, 3.45, 32.31], [2.73, 3.48, 31.56], [4.05, 5.35, 31.75], [7.38, 7.64, 43.28], [1.77, 3.98, 43.12], [2.27, 6.74, 42.69], [7.4, 5.95, 42.72], [2.21, 8.58, 41.18], [7.35, 7.77, 40.96], [0.99, 4.97, 40.55], [2.21, 6.94, 40.36], [8.3, 6.79, 38.99], [2.16, 8.75, 38.79], [3.15, 5.96, 38.36], [0.94, 5.15, 38.16], [3.1, 7.78, 36.8], [8.25, 6.97, 36.61], [1.88, 4.17, 36.16], [3.1, 6.14, 35.98], [1.84, 6.0, 34.6], [3.06, 7.96, 34.42], [7.5, 7.92, 34.0], [1.85, 4.36, 33.77], [4.04, 6.95, 32.47], [1.79, 6.17, 32.19], [6.19, 6.14, 31.77], [7.42, 8.11, 31.7], [3.45, 10.41, 43.28], [5.2, 6.76, 43.12], [5.71, 9.52, 42.69], [3.48, 8.72, 42.72], [5.64, 11.35, 41.18], [3.42, 10.54, 40.96], [4.42, 7.74, 40.55], [5.64, 9.71, 40.36], [4.37, 9.56, 38.99], [5.59, 11.53, 38.79], [6.58, 8.73, 38.36], [4.37, 7.92, 38.16], [6.54, 10.55, 36.8], [4.32, 9.74, 36.61], [5.32, 6.94, 36.18], [6.54, 8.92, 35.98], [5.27, 8.76, 34.64], [6.47, 10.74, 34.42], [3.57, 10.7, 33.99], [5.29, 7.11, 33.82], [7.43, 9.75, 32.55], [5.24, 8.93, 32.29], [2.26, 8.95, 31.84], [3.46, 10.93, 31.69], [6.89, 13.18, 43.28], [8.63, 9.53, 43.12], [9.14, 12.29, 42.69], [6.91, 11.5, 42.72], [6.62, 0.26, 41.18], [6.86, 13.32, 40.96], [7.85, 10.52, 40.55], [9.07, 12.49, 40.36], [7.8, 12.33, 38.99], [6.57, 0.43, 38.79], [2.66, 11.51, 38.36], [7.81, 10.7, 38.16], [2.61, 13.32, 36.8], [7.76, 12.52, 36.61], [8.75, 9.72, 36.17], [2.61, 11.7, 35.97], [8.7, 11.56, 34.62], [2.56, 13.51, 34.38], [6.99, 13.47, 33.98], [8.71, 9.92, 33.81], [3.52, 12.52, 32.37], [8.6, 11.73, 32.25], [5.68, 11.73, 31.67], [6.9, 13.69, 31.72]], "relaxed_positions_A": [[3.68, 5.11, 7.12], [1.72, 3.84, 7.18], [4.76, 3.24, 7.94], [3.16, 1.51, 7.9], [7.71, 4.96, 8.78], [7.45, 1.53, 8.88], [3.43, 6.47, 9.01], [6.18, 3.45, 9.89], [3.65, 0.03, 9.87], [4.88, 5.38, 10.73], [1.41, 0.55, 10.71], [4.88, 1.76, 11.09], [7.4, 3.67, 11.97], [1.46, 5.69, 11.96], [3.44, 2.76, 12.82], [1.23, 1.73, 12.86], [3.68, 5.2, 12.86], [6.36, 0.7, 12.9], [7.32, 6.74, 13.77], [5.9, 4.72, 13.77], [4.94, 1.71, 14.64], [2.49, 5.03, 14.99], [0.99, 2.91, 14.99], [3.68, 0.0, 15.86], [6.13, 3.47, 15.86], [2.42, 1.91, 16.73], [3.91, 4.02, 16.73], [7.32, 5.22, 17.08], [4.94, 0.2, 17.95], [6.36, 2.21, 17.95], [5.9, 6.23, 18.82], [3.68, 5.2, 18.86], [1.23, 1.73, 18.86], [1.46, 4.17, 18.91], [4.87, 3.27, 19.78], [3.44, 1.25, 19.78], [7.39, 5.18, 20.65], [7.39, 1.56, 20.99], [3.44, 6.38, 20.99], [6.13, 3.47, 21.87], [3.68, 0.0, 21.87], [4.87, 5.38, 22.74], [1.46, 0.55, 22.74], [4.87, 1.76, 23.08], [7.39, 3.67, 23.95], [1.46, 5.68, 23.95], [3.44, 2.76, 24.83], [1.23, 1.73, 24.87], [3.68, 5.2, 24.87], [6.36, 0.7, 24.91], [7.31, 6.71, 25.77], [5.89, 4.71, 25.74], [4.93, 1.72, 26.68], [2.52, 5.07, 26.99], [1.05, 3.02, 27.02], [6.29, 13.76, 27.91], [6.11, 3.45, 27.8], [3.02, 1.56, 29.66], [4.08, 4.44, 28.78], [7.91, 5.25, 29.78], [7.77, 13.16, 29.92], [5.83, 2.5, 30.03], [4.92, 6.65, 29.56], [0.86, 2.75, 29.44], [8.58, 12.04, 7.12], [6.63, 10.77, 7.18], [2.31, 10.17, 7.94], [8.06, 8.45, 7.9], [5.26, 11.89, 8.78], [4.99, 8.47, 8.88], [8.33, 13.41, 9.01], [3.73, 10.38, 9.89], [8.55, 6.96, 9.87], [2.43, 12.31, 10.73], [6.31, 7.49, 10.71], [2.43, 8.7, 11.09], [4.95, 10.6, 11.97], [6.36, 12.62, 11.96], [8.35, 9.7, 12.82], [6.13, 8.67, 12.86], [8.58, 12.13, 12.86], [3.91, 7.64, 12.9], [4.87, 13.67, 13.77], [3.44, 11.66, 13.77], [2.49, 8.64, 14.64], [7.39, 11.96, 14.99], [5.9, 9.85, 14.99], [8.58, 6.93, 15.86], [3.68, 10.4, 15.86], [7.32, 8.84, 16.73], [8.81, 10.95, 16.73], [4.87, 12.16, 17.08], [2.49, 7.13, 17.95], [3.91, 9.15, 17.95], [3.44, 13.17, 18.82], [8.58, 12.13, 18.86], [6.13, 8.67, 18.86], [6.36, 11.1, 18.91], [2.42, 10.2, 19.78], [8.35, 8.19, 19.78], [4.94, 12.11, 20.65], [4.94, 8.49, 20.99], [8.35, 13.32, 20.99], [3.68, 10.4, 21.87], [8.58, 6.93, 21.87], [2.42, 12.31, 22.74], [6.36, 7.49, 22.74], [2.42, 8.69, 23.08], [4.94, 10.6, 23.95], [6.36, 12.61, 23.95], [8.35, 9.7, 24.83], [6.13, 8.67, 24.87], [8.58, 12.13, 24.87], [3.91, 7.64, 24.91], [4.9, 13.7, 25.86], [3.44, 11.69, 25.8], [2.44, 8.67, 26.68], [7.38, 11.83, 26.98], [5.81, 9.8, 26.97], [1.21, 6.92, 27.83], [3.64, 10.49, 27.89], [6.8, 8.33, 28.63], [8.74, 10.99, 28.85], [4.8, 12.28, 29.13], [2.5, 7.27, 29.85], [4.14, 9.67, 30.15], [0.88, 0.27, 29.77], [7.32, 9.81, 30.46], [0.49, 2.04, 43.34], [4.69, 12.26, 43.18], [2.74, 1.15, 42.74], [0.51, 0.36, 42.77], [2.68, 2.98, 41.23], [0.46, 2.18, 41.01], [3.91, 13.25, 40.61], [2.68, 1.34, 40.41], [1.41, 1.19, 39.04], [2.63, 3.16, 38.84], [3.62, 0.36, 38.41], [3.86, 13.43, 38.21], [3.57, 2.18, 36.86], [1.36, 1.38, 36.66], [4.81, 12.46, 36.21], [3.56, 0.56, 36.0], [2.29, 0.42, 34.63], [3.51, 2.38, 34.44], [0.61, 2.35, 34.0], [4.76, 12.65, 33.79], [4.47, 1.4, 32.51], [2.23, 0.61, 32.2], [6.63, 0.62, 31.8], [0.56, 2.62, 31.69], [3.92, 4.82, 43.34], [5.67, 1.16, 43.18], [6.17, 3.92, 42.74], [3.94, 3.13, 42.77], [6.11, 5.76, 41.23], [3.89, 4.95, 41.01], [4.89, 2.15, 40.61], [6.11, 4.12, 40.41], [4.84, 3.97, 39.04], [6.06, 5.93, 38.84], [7.05, 3.14, 38.41], [4.84, 2.33, 38.21], [7.0, 4.96, 36.86], [4.79, 4.15, 36.66], [5.79, 1.35, 36.21], [7.01, 3.32, 36.02], [5.74, 3.18, 34.69], [6.97, 5.15, 34.46], [4.02, 5.12, 34.07], [5.74, 1.55, 33.84], [7.91, 4.19, 32.49], [5.61, 3.42, 32.35], [2.7, 3.43, 31.61], [4.03, 5.31, 31.77], [7.35, 7.59, 43.34], [1.75, 3.94, 43.18], [2.25, 6.7, 42.74], [7.38, 5.9, 42.77], [2.19, 8.53, 41.23], [7.32, 7.72, 41.01], [0.97, 4.93, 40.61], [2.19, 6.89, 40.41], [8.27, 6.74, 39.04], [2.14, 8.71, 38.84], [3.13, 5.91, 38.41], [0.92, 5.11, 38.21], [3.08, 7.73, 36.86], [8.22, 6.92, 36.66], [1.86, 4.12, 36.22], [3.08, 6.1, 36.03], [1.82, 5.96, 34.65], [3.04, 7.92, 34.47], [7.48, 7.89, 34.06], [1.84, 4.32, 33.81], [4.01, 6.93, 32.51], [1.77, 6.15, 32.2], [6.16, 6.11, 31.81], [7.39, 8.08, 31.75], [3.43, 10.36, 43.34], [5.18, 6.71, 43.18], [5.68, 9.47, 42.74], [3.45, 8.68, 42.77], [5.62, 11.3, 41.23], [3.4, 10.5, 41.01], [4.4, 7.7, 40.61], [5.62, 9.67, 40.41], [4.35, 9.51, 39.04], [5.57, 11.48, 38.84], [6.56, 8.69, 38.41], [4.35, 7.88, 38.21], [6.51, 10.5, 36.86], [4.3, 9.7, 36.66], [5.31, 6.89, 36.24], [6.52, 8.87, 36.03], [5.25, 8.72, 34.69], [6.46, 10.7, 34.47], [3.55, 10.67, 34.04], [5.27, 7.08, 33.88], [7.42, 9.7, 32.58], [5.23, 8.88, 32.34], [2.24, 8.92, 31.88], [3.46, 10.87, 31.74], [6.86, 13.14, 43.34], [8.61, 9.48, 43.18], [9.12, 12.24, 42.74], [6.89, 11.45, 42.77], [6.6, 0.21, 41.23], [6.83, 13.27, 41.01], [7.83, 10.47, 40.61], [9.05, 12.44, 40.41], [7.78, 12.29, 39.04], [6.55, 0.39, 38.84], [2.64, 11.46, 38.41], [7.78, 10.65, 38.21], [2.59, 13.28, 36.86], [7.73, 12.47, 36.66], [8.74, 9.68, 36.22], [2.59, 11.66, 36.02], [8.68, 11.51, 34.67], [2.54, 13.48, 34.45], [6.97, 13.44, 34.02], [8.69, 9.88, 33.87], [3.48, 12.49, 32.42], [8.59, 11.68, 32.31], [5.65, 11.69, 31.72], [6.89, 13.65, 31.76]], "largest_force_eV_per_A": 0.059}, "notes_on_the_results": {"warnings": ["Alone, the slab of IrAs₃ has states deep in its gap, as a face that isn't fully reconstructed does. Its bare levels, the dipole and the work may therefore be far from a real surface's, and so may the line-up where the crystals hardly bond.", "The Fermi level has reached r²SCAN's own valence band, whose carriers hold it back, so the barriers are less sure. The edges are read just behind the relaxed atoms.", "A negative barrier's size isn't reliable, since the edges were corrected after the charge had settled, and the k-mesh misses the band's extremum. It means that there is little or no barrier, and that the other is about the gap.", "The joined cell has rearranged, moving an atom of Ir in IrAs₃ by 1.8 Å, and another search could end elsewhere.", "Alone, the slab of IrAs₃ has rearranged, moving an atom of As by 2.4 Å. Its bare levels are that slab's, and the work is measured against it.", "The method joins the film to the table's slab again only where under 0.5 J/m² of work is left, so this joined cell is the search's own, and may not be the lowest. A lower one would have a higher work, and could have another line-up and dipole.", "The comparison with measurements had each search's own bare slabs and joined cell, so it doesn't test a work that is found this way."]}, "run_times": ["structure search with the learned potential PET-MAD and D3 (248 atoms): 1,063 s on 16 vCPUs (AMD EPYC).", "r²SCAN+rVV10 potentials and edges of a bulk crystal in our DFT code (16 atoms): 7 s on 16 vCPUs (AMD EPYC).", "HSE06 band edges of a bulk crystal in our DFT code (16 atoms): 31 s on 16 vCPUs (AMD EPYC).", "r²SCAN+rVV10 relaxation of a slab in our DFT code, 6 runs (120 to 248 atoms): 161 to 2,591 s each on 16 vCPUs (Intel Xeon).", "r²SCAN+rVV10 single point of a slab in our DFT code, 2 runs (248 atoms): 369 to 592 s each on 60 vCPUs (AMD EPYC, Intel Xeon).", "r²SCAN+rVV10 single point of a slab in our DFT code, 3 runs (120 to 128 atoms): 107 to 344 s each on 16 vCPUs (Intel Xeon).", "r²SCAN+rVV10 single point of the table's slab in our DFT code (128 atoms): 267 s on 16 vCPUs (AMD EPYC).", "HSE06 band edges of IrAs₃, at listed points and over the zone, in our DFT code (16 atoms): 15 s on 16 vCPUs (AMD EPYC)."]}